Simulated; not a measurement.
{"material": "P4/mmm TiAl(110) on Pna2₁ ZnCl₂(010)", "family": "metals on semiconductors and insulators", "design": {"substrate": "ZnCl2", "film": "TiAl", "fit": 1}, "method": "One abrupt interface between two stoichiometric slabs in vacuum, at 0 K, with the film strained to the substrate. Indices are on the axes of each space group's standard setting. Each crystal was relaxed beforehand in r²SCAN+rVV10 in VASP. The learned potential PET-MAD ranked its faces and endings, and with D3 chose the arrangement, and but for magnetic metals and some other magnets set the film's thinning and inner displacements and each slab's far face, which DFT holds as they are. r²SCAN+rVV10 in our DFT code (PAW, 480 eV, dipole correction) relaxed up to 6 Å on each side of the interface, and the same atoms of each slab alone, for up to three pairs of endings. The values are those of the pair with the highest work of separation less the cost of its two cuts, which is the potential's less what the bare slabs gain in DFT. Band edges are those of the unstrained bulk crystals in HSE06, plus any spin–orbit shift from r²SCAN in VASP, lined up by the atoms' potentials in each slab's middle, and followed to the interface along any field there.", "check_against_measurements": {"summary": "The barriers were compared with published measurements on 249 pairs, whatever face was measured and with a pair's two barriers related by its measured gap, and were 0.45 eV off for electrons and 0.53 for holes (root mean square), with the largest misses on wide gaps. Their differences between two substrates under one metal beat predicting none, though for electrons only narrowly without the gaps of over 5 eV, but those between two metals on one substrate didn't: they were 0.44 eV off against 0.38, though 70% of those measured at 0.2 eV or more had the right sign. The works were compared with those of 62 pairs, mostly from liquid drops on ceramics or glass and then raised by 28% (the median by which the solid metals' calculated surface energies exceed their liquids' measured surface tensions), and were 0.76 J/m² too high on average, most of all on nitrides, SiC and diamond, and their differences were worse than predicting none (1.04 against 0.54 J/m²). The dipole is unchecked. Where two metals' barriers were calculated to differ by 0.65 eV or more, the measured difference was typically a third of that, so a ranking of metals is the calculation's, and may not hold in real contacts. The 25 electron barriers that were calculated at 0.6 eV or less, with 1.5 eV or more for holes, were 0.5 eV too low on average. About a fifth of the library was added after this comparison: most of its magnets, ordered alloys and semimetals, every crystal of over 24 atoms, and those with Pr, Nd or a noble gas. Eleven electron barriers with those metals, seven of them Cr's, were then 0.77 eV off, or 0.43 without Cr on BN, which was 2.2 eV too low. Three more were stopped unfinished.", "properties": {"electron barrier": {"bar": "missed, with an error in a change of substrate of 0.63 eV, against a bar of 0.40 and 1.31 for predicting no change", "least_change_taken_as_resolved": "0.65 eV"}, "hole barrier": {"bar": "missed, with an error in a change of substrate of 0.80 eV, against a bar of 0.40 and 1.71 for predicting no change", "least_change_taken_as_resolved": "0.8 eV"}}, "failed": {"a barrier's change between two metals on one substrate": "an error of 0.44 eV, against a bar of 0.40 and 0.38 for predicting no change", "work of separation": "an error in a change of 1.04 J/m², against a bar of 0.45 and 0.54 for predicting no change"}}, "known_limit": "Against measurements of liquid metals on crystals with a gap, this method's works of separation did worse than predicting no change. They are those of ideal, clean faces, and can be many times the measured ones, above all on diamond, SiC and nitrides.", "warnings": ["Nothing tests how far the two crystals would react in time, or whether this interface could be grown. Other faces, endings or oxygen contents can give very different values."], "caution": "Some of these results are doubtful; see the notes after them.", "substrate": {"formula": "ZnCl2", "space_group": "Pna2_1", "lattice_lengths_A": [6.367, 7.531, 6.056], "face": "(010)", "cells_in_the_ending": 1, "outer_planes_before_relaxing": "ZnCl₂, ZnCl₂ at 1.9 Å", "on_the_relaxed_bare_face": "each element's outermost atom lies at a depth of 0.0 Å for Cl and 1.6 Å for Zn", "hse06_gap_eV": 5.57, "r2scan_rvv10_gap_without_spin_orbit_coupling_eV": 4.61, "spin_orbit_coupling_included": true, "bare_ionisation_energy_eV": 9.76, "bare_electron_affinity_eV": 4.19}, "film": {"formula": "TiAl", "space_group": "P4/mmm", "lattice_lengths_A": [2.806, 2.806, 4.061], "face": "(110)", "cells_in_the_ending": 1, "outer_planes_before_relaxing": "TiAl, TiAl at 2.0 Å", "on_the_relaxed_bare_face": "each element's outermost atom lies at a depth of 0.0 Å for Al and 0.0 Å for Ti", "note": "The lattice lengths are the unstrained crystal's, and the bare levels the strained film's.", "bare_work_function_eV": 4.23}, "fit": "5 cells of TiAl(110) on 2 of ZnCl₂(010), with [2-21] along [101], in 77.1 Å² and 120 atoms; the film is strained by −0.5% and −3.9% in the plane and +2.4% along its normal", "values": {"electron_barrier_eV": 1.56, "hole_barrier_eV": 4.01, "work_of_separation_J_per_m2": 1.05, "shortest_distance_across_A": 2.4, "interface_dipole_eV": -1.52}, "standard_errors": {"work_of_separation_J_per_m2": 0.01, "electron_barrier_eV": 0.07, "hole_barrier_eV": 0.07, "interface_dipole_eV": 0.56}, "definitions": {"electron_barrier_eV": "The substrate's conduction edge less the Fermi level.", "hole_barrier_eV": "The Fermi level less the substrate's valence edge.", "work_of_separation_J_per_m2": "The energy to part the interface into two relaxed slabs, with the film still strained.", "shortest_distance_across_A": "The shortest distance between an atom of the substrate and one of the film.", "interface_dipole_eV": "How far joining raises the film's levels against the substrate's, from where a common vacuum level puts them.", "standard_errors": "Rough allowances for tied endings, a field in a slab, charge in r²SCAN's bands or a semimetal's gap on the k-mesh. They aren't statistical, and leave out the method's own error."}, "search": ["the learned potential PET-MAD, with D3's dispersion, relaxed 32 placings of 2 pairs of endings, and has a work of separation of 1.18 J/m² for this one", "ZnCl₂ ends, before relaxing and in one cell of its face, in ZnCl₂, ZnCl₂ at 1.9 Å", "TiAl ends, before relaxing and in one cell of its face, in TiAl, TiAl at 2.0 Å", "TiAl's (110) is (100) on the fcc-like axes that are often used for it"], "other_endings": ["in the same DFT with ZnCl₂ ending in another arrangement of the same planes, which ranks 0.04 J/m² behind: electron barrier 1.41 eV, hole barrier 4.16 eV, dipole −0.40 eV and work of separation 1.03 J/m², with a bare ionisation energy of 8.79 eV for ZnCl₂ and Al–Cl nearest across (its joined cell's furthest atom, of Cl, moved 1.06 Å; less sure, for a rearranged bare slab and the start of a reaction or of mixing)", "another pair of endings ties with the first, in this ranking or in the potential's alone, so its values could have come first"], "bonding": "shortest distance across 2.40 Å (Ti–Cl, the film's atom first); contacts within 1.17 times their covalent radii and 0.7 Å of both atoms' shortest: Ti–Cl 6.5 per nm² at 2.40–2.63 Å, Al–Cl 1.3 per nm² at 2.41 Å, Al–Zn 3.9 per nm² at 2.63–2.79 Å, Ti–Zn 5.2 per nm² at 2.71–2.76 Å", "structure": {"cell_A": [[6.056, 6.367, 0.0], [-6.056, 6.367, 0.0], [0.0, 0.0, 43.2]], "symbols": "Cl Cl Zn Zn Cl Cl Cl Cl Zn Zn Cl Cl Cl Cl Zn Zn Cl Cl Cl Cl Zn Zn Cl Cl Cl Cl Zn Zn Cl Cl Cl Cl Zn Zn Cl Cl Cl Cl Zn Zn Cl Cl Cl Cl Zn Zn Cl Cl Cl Cl Zn Zn Cl Cl Cl Cl Zn Zn Cl Cl Ti Al Ti Al Ti Al Ti Al Ti Al Ti Al Ti Al Ti Al Ti Al Ti Al Ti Al Ti Al Ti Al Ti Al Ti Al Ti Al Ti Al Ti Al Ti Al Ti Al Ti Al Ti Al Ti Al Ti Al Ti Al Ti Al Ti Al Ti Al Ti Al Ti Al", "substrate_atoms": 60, "positions_from_the_learned_potential_A": [[-2.13, 9.2, 6.71], [-5.19, 6.83, 6.95], [-3.11, 7.51, 7.48], [0.01, 12.21, 8.82], [3.79, 5.9, 8.82], [0.78, 3.71, 8.91], [-5.29, 6.89, 10.7], [-2.28, 9.09, 10.76], [0.0, 9.03, 10.77], [3.02, 3.72, 12.66], [0.74, 3.65, 12.67], [3.78, 5.86, 12.68], [-2.27, 9.04, 14.52], [-5.31, 6.83, 14.53], [-3.04, 6.91, 14.55], [-0.01, 12.2, 16.42], [3.77, 5.9, 16.44], [0.75, 3.69, 16.44], [-5.3, 6.88, 18.29], [-2.28, 9.09, 18.3], [-0.01, 9.01, 18.31], [2.97, 3.82, 20.07], [0.72, 3.67, 20.22], [3.82, 5.91, 20.19], [-2.28, 9.13, 21.92], [-5.32, 6.88, 22.49], [-3.12, 7.05, 22.01], [0.43, 1.57, 24.51], [3.72, 5.4, 23.89], [0.14, 3.84, 23.97], [-2.13, 2.83, 6.71], [0.87, 6.83, 6.95], [2.95, 7.51, 7.48], [0.01, 5.84, 8.82], [-2.26, 5.9, 8.82], [0.78, 10.08, 8.91], [0.76, 6.89, 10.7], [-2.28, 2.72, 10.76], [0.0, 2.66, 10.77], [-3.04, 3.72, 12.66], [0.74, 10.02, 12.67], [-2.27, 5.86, 12.68], [-2.27, 2.67, 14.52], [0.74, 6.83, 14.53], [3.02, 6.91, 14.55], [-0.01, 5.83, 16.42], [-2.28, 5.9, 16.44], [0.75, 10.06, 16.44], [0.75, 6.88, 18.29], [-2.28, 2.72, 18.3], [-0.01, 2.64, 18.31], [-3.05, 3.6, 20.23], [0.74, 10.04, 20.22], [-2.29, 5.76, 20.4], [-2.34, 2.55, 22.15], [0.79, 6.91, 22.15], [3.04, 6.76, 22.12], [0.53, 7.43, 24.36], [-1.94, 6.58, 24.02], [1.86, 10.69, 24.73], [1.53, 4.17, 36.49], [-2.11, 9.26, 36.47], [-0.29, 3.53, 34.47], [2.13, 2.26, 34.5], [1.53, 4.17, 32.45], [0.32, 1.62, 32.45], [-0.29, 3.53, 30.45], [2.13, 2.26, 30.44], [1.55, 4.17, 28.41], [0.32, 1.63, 28.41], [-0.23, 3.52, 26.31], [-3.87, 8.6, 26.5], [-3.32, 6.72, 36.49], [-0.89, 5.44, 36.47], [-5.14, 6.08, 34.47], [-2.71, 4.81, 34.5], [-3.32, 6.72, 32.45], [1.53, 10.54, 32.45], [-5.14, 6.08, 30.45], [-2.71, 4.8, 30.44], [-3.31, 6.69, 28.41], [1.51, 10.53, 28.43], [-5.15, 6.08, 26.4], [-2.64, 4.8, 26.57], [-2.11, 2.9, 36.49], [0.32, 1.62, 36.47], [2.13, 8.63, 34.47], [4.55, 7.35, 34.5], [-2.11, 2.9, 32.45], [2.74, 6.72, 32.45], [2.13, 8.63, 30.46], [4.55, 7.35, 30.43], [-2.12, 2.9, 28.41], [2.74, 6.72, 28.4], [2.05, 8.63, 26.36], [4.54, 7.4, 26.44], [5.16, 5.44, 36.49], [1.53, 10.54, 36.47], [3.34, 4.81, 34.47], [-0.29, 9.9, 34.5], [5.16, 5.44, 32.45], [-2.11, 9.26, 32.45], [3.34, 4.81, 30.45], [-0.3, 9.91, 30.44], [5.14, 5.45, 28.38], [-2.12, 9.25, 28.44], [3.34, 4.84, 26.24], [-0.42, 9.83, 26.53], [0.32, 7.99, 36.49], [2.74, 6.72, 36.47], [-1.5, 7.35, 34.47], [0.92, 6.08, 34.5], [0.32, 7.99, 32.45], [-0.9, 5.44, 32.45], [-1.5, 7.35, 30.47], [0.93, 6.08, 30.44], [0.31, 8.0, 28.47], [-0.86, 5.45, 28.44], [-1.46, 7.34, 26.32], [0.93, 6.1, 26.55]], "relaxed_positions_A": [[-2.13, 9.2, 6.71], [-5.19, 6.83, 6.95], [-3.11, 7.51, 7.48], [0.01, 12.21, 8.82], [3.79, 5.9, 8.82], [0.78, 3.71, 8.91], [-5.29, 6.89, 10.7], [-2.28, 9.09, 10.76], [0.0, 9.03, 10.77], [3.02, 3.72, 12.66], [0.74, 3.65, 12.67], [3.78, 5.86, 12.68], [-2.27, 9.04, 14.52], [-5.31, 6.83, 14.53], [-3.04, 6.91, 14.55], [-0.01, 12.2, 16.42], [3.77, 5.9, 16.44], [0.75, 3.69, 16.44], [-5.3, 6.88, 18.29], [-2.28, 9.09, 18.3], [-0.01, 9.01, 18.31], [2.97, 3.81, 20.1], [0.71, 3.68, 20.2], [3.77, 5.91, 20.18], [-2.23, 9.09, 21.89], [-5.3, 6.89, 22.49], [-3.1, 7.02, 22.07], [0.45, 1.6, 24.53], [3.69, 5.31, 23.82], [0.07, 3.84, 23.95], [-2.13, 2.83, 6.71], [0.87, 6.83, 6.95], [2.95, 7.51, 7.48], [0.01, 5.84, 8.82], [-2.26, 5.9, 8.82], [0.78, 10.08, 8.91], [0.76, 6.89, 10.7], [-2.28, 2.72, 10.76], [0.0, 2.66, 10.77], [-3.04, 3.72, 12.66], [0.74, 10.02, 12.67], [-2.27, 5.86, 12.68], [-2.27, 2.67, 14.52], [0.74, 6.83, 14.53], [3.02, 6.91, 14.55], [-0.01, 5.83, 16.42], [-2.28, 5.9, 16.44], [0.75, 10.06, 16.44], [0.75, 6.88, 18.29], [-2.28, 2.72, 18.3], [-0.01, 2.64, 18.31], [-3.04, 3.6, 20.26], [0.74, 10.06, 20.19], [-2.31, 5.76, 20.38], [-2.29, 2.53, 22.12], [0.8, 7.0, 22.17], [3.03, 6.73, 22.17], [0.45, 7.53, 24.39], [-1.88, 6.55, 23.99], [1.96, 10.7, 24.72], [1.54, 4.16, 36.49], [-2.1, 9.25, 36.47], [-0.28, 3.52, 34.47], [2.14, 2.25, 34.5], [1.53, 4.16, 32.45], [0.32, 1.61, 32.45], [-0.28, 3.52, 30.45], [2.14, 2.25, 30.43], [1.56, 4.17, 28.4], [0.33, 1.62, 28.39], [-0.22, 3.53, 26.31], [-3.84, 8.6, 26.48], [-3.31, 6.7, 36.49], [-0.89, 5.43, 36.47], [-5.13, 6.07, 34.47], [-2.7, 4.79, 34.5], [-3.31, 6.71, 32.45], [1.54, 10.52, 32.45], [-5.13, 6.07, 30.45], [-2.7, 4.79, 30.42], [-3.31, 6.68, 28.41], [1.51, 10.51, 28.41], [-5.14, 6.05, 26.41], [-2.63, 4.81, 26.57], [-2.1, 2.88, 36.49], [0.33, 1.61, 36.47], [2.14, 8.61, 34.47], [4.56, 7.34, 34.5], [-2.1, 2.88, 32.45], [2.75, 6.7, 32.45], [2.15, 8.62, 30.46], [4.56, 7.34, 30.41], [-2.11, 2.89, 28.4], [2.75, 6.72, 28.37], [2.06, 8.63, 26.34], [4.55, 7.38, 26.43], [5.17, 5.43, 36.49], [1.54, 10.52, 36.47], [3.35, 4.79, 34.47], [-0.28, 9.89, 34.5], [5.17, 5.43, 32.45], [-2.1, 9.25, 32.45], [3.35, 4.81, 30.45], [-0.29, 9.89, 30.44], [5.14, 5.42, 28.38], [-2.11, 9.24, 28.42], [3.36, 4.86, 26.24], [-0.43, 9.8, 26.5], [0.33, 7.98, 36.49], [2.75, 6.7, 36.47], [-1.49, 7.34, 34.47], [0.93, 6.07, 34.5], [0.32, 7.98, 32.45], [-0.89, 5.43, 32.45], [-1.49, 7.32, 30.47], [0.93, 6.06, 30.43], [0.31, 7.99, 28.49], [-0.85, 5.44, 28.43], [-1.45, 7.32, 26.33], [0.94, 6.1, 26.54]], "largest_force_eV_per_A": 0.034}, "notes_on_the_results": {"warnings": ["The joined cell has rearranged, moving an atom of Zn in ZnCl₂ by 2.3 Å, and another search could end elsewhere.", "The crystals have begun to react or mix, and the values include that. These atoms have lost at least half of their shortest bonds to their own crystal, and are bonded to the other: 1 Cl of ZnCl₂ (from Zn to Ti) and 1 Cl of ZnCl₂ (from Zn to Al).", "Alone, the slab of ZnCl₂ has rearranged, moving an atom of Cl by 4.0 Å. Its bare levels are that slab's, and the work is measured against it."]}, "run_times": ["structure search with the learned potential PET-MAD and D3 (120 atoms): 321 s on 16 vCPUs (AMD EPYC).", "r²SCAN+rVV10 potentials and edges of a bulk crystal in our DFT code (12 atoms): 7 s on 16 vCPUs (AMD EPYC).", "HSE06 band edges of a bulk crystal in our DFT code (12 atoms): 11 s on 16 vCPUs (AMD EPYC).", "r²SCAN+rVV10 relaxation of a slab in our DFT code, 5 runs (60 to 120 atoms): 16 to 295 s each on 16 vCPUs (AMD EPYC, Intel Xeon).", "r²SCAN+rVV10 single point of a slab in our DFT code, 5 runs (60 to 120 atoms): 29 to 248 s each on 16 vCPUs (AMD EPYC, Intel Xeon)."]}